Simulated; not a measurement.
{"series": "Wet etching by F⁻, with 6 further water molecules: Si–NHSiH₃, with NH₂ or F on the centre", "what_changes": "the number of F groups on the centre", "about": "These values are gathered from the members' own records, and the series may have further members that aren't given here. A pair of members is compared in the methods that have both. The methods disagree on it if two put it in opposite orders, each by more than any stated margin, and it's otherwise too close to tell if one is within that margin. Signs are counted likewise. A percentage is null where the mean size is within the margin. Agreement between methods doesn't show that they're right.", "quantities": [{"quantity": "the free-energy barrier at 25 °C, in kJ/mol, as the largest rise from the separate reactants, their complex or an intermediate", "methods_and_checks": ["Each cluster is a free molecule, whose name gives the bond that breaks after a dash, or as atoms 1 and 2 of its SMILES, and one step's rate isn't a film's etch rate. The functionals' values are def2-TZVPD single points by PySCF 2.15.1, in SMD water unless another continuum is named, on B3LYP-D4's structures, which a learned potential proposed, and with B3LYP-D4's vibrations. Any CCSD(T) is Psi4 1.11's DLPNO, with MP2's correction to the basis limit and ωB97M-V's solvation. The separate reactants are the cluster alone, and the etchant with its waters, each at 1 mol/L but for water, which is pure. Every method's barrier is along the path whose top is the lowest found by ωB97M-V, though it may start from a minimum beside that path, and every method's highest free energy is on that same path, which needn't be the lowest by the other methods. These calculations missed their check against measurements. ωB97M-V's barriers are 13 kJ/mol (17%) off on average for molecules in water, and order 49 of 53 clearly different pairs rightly, but its differences are about as far off as the measured ones are large. Against films' etch rates it's 27 kJ/mol (30%) off for Si, Ge and their compounds, and 44 (54%) too low for metals' oxides. It orders only 24 of 35 clear pairs of films rightly, and wrongly makes nitride faster than silica in dilute HF, and Ge slower than Si in H₂O₂."], "members": [{"member": "Si(NH₂)₂F–NHSiH₃", "note": "Associative.", "ωB97M-V": 72.6, "PBE0-D3(BJ)": 62.4, "r²SCAN-D4": 56.7, "LC-ωPBE-D3(BJ)": 67.9, "ωB97M-V in C-PCM": 71.0}, {"member": "SiF₃–NHSiH₃", "note": "Associative.", "ωB97M-V": 39.8, "PBE0-D3(BJ)": 37.3, "r²SCAN-D4": 33.6, "LC-ωPBE-D3(BJ)": 42.1, "ωB97M-V in C-PCM": 36.0}], "agreement": {"margin": 4.0, "all methods": {"on_each_member's_sign": {"agree": 2, "disagree": 0}, "on_each_pair's_order": {"agree": 1, "disagree": 0}}, "PBE0-D3(BJ) against ωB97M-V": {"on_each_member's_sign": {"agree": 2, "disagree": 0}, "on_each_pair's_order": {"agree": 1, "disagree": 0}, "mean_difference": -6.35, "mean_absolute_difference_as_percent_of_the_mean_size": 11.3, "mean_absolute_difference_in_changes_between_members_as_percent_of_their_mean_size": 23.5}, "r²SCAN-D4 against ωB97M-V": {"on_each_member's_sign": {"agree": 2, "disagree": 0}, "on_each_pair's_order": {"agree": 1, "disagree": 0}, "mean_difference": -11.0, "mean_absolute_difference_as_percent_of_the_mean_size": 19.7, "mean_absolute_difference_in_changes_between_members_as_percent_of_their_mean_size": 29.6}, "LC-ωPBE-D3(BJ) against ωB97M-V": {"on_each_member's_sign": {"agree": 2, "disagree": 0}, "on_each_pair's_order": {"agree": 1, "disagree": 0}, "mean_difference": -1.2, "mean_absolute_difference_as_percent_of_the_mean_size": 6.2, "mean_absolute_difference_in_changes_between_members_as_percent_of_their_mean_size": 21.3}, "ωB97M-V in C-PCM against ωB97M-V": {"on_each_member's_sign": {"agree": 2, "disagree": 0}, "on_each_pair's_order": {"agree": 1, "disagree": 0}, "mean_difference": -2.7, "mean_absolute_difference_as_percent_of_the_mean_size": 4.8, "mean_absolute_difference_in_changes_between_members_as_percent_of_their_mean_size": 6.7}}}, {"quantity": "the path's highest free energy above the separate reactants at 25 °C, in kJ/mol", "methods_and_checks": ["Each cluster is a free molecule, whose name gives the bond that breaks after a dash, or as atoms 1 and 2 of its SMILES, and one step's rate isn't a film's etch rate. The functionals' values are def2-TZVPD single points by PySCF 2.15.1, in SMD water unless another continuum is named, on B3LYP-D4's structures, which a learned potential proposed, and with B3LYP-D4's vibrations. Any CCSD(T) is Psi4 1.11's DLPNO, with MP2's correction to the basis limit and ωB97M-V's solvation. The separate reactants are the cluster alone, and the etchant with its waters, each at 1 mol/L but for water, which is pure. Every method's barrier is along the path whose top is the lowest found by ωB97M-V, though it may start from a minimum beside that path, and every method's highest free energy is on that same path, which needn't be the lowest by the other methods. These calculations missed their check against measurements. ωB97M-V's barriers are 13 kJ/mol (17%) off on average for molecules in water, and order 49 of 53 clearly different pairs rightly, but its differences are about as far off as the measured ones are large. Against films' etch rates it's 27 kJ/mol (30%) off for Si, Ge and their compounds, and 44 (54%) too low for metals' oxides. It orders only 24 of 35 clear pairs of films rightly, and wrongly makes nitride faster than silica in dilute HF, and Ge slower than Si in H₂O₂."], "members": [{"member": "Si(NH₂)₂F–NHSiH₃", "ωB97M-V": 72.6, "PBE0-D3(BJ)": 58.7, "r²SCAN-D4": 51.4, "LC-ωPBE-D3(BJ)": 67.9, "ωB97M-V in C-PCM": 67.4}, {"member": "SiF₃–NHSiH₃", "ωB97M-V": 39.8, "PBE0-D3(BJ)": 37.3, "r²SCAN-D4": 33.6, "LC-ωPBE-D3(BJ)": 42.1, "ωB97M-V in C-PCM": 36.0}], "agreement": {"margin": 4.0, "all methods": {"on_each_member's_sign": {"agree": 2, "disagree": 0}, "on_each_pair's_order": {"agree": 1, "disagree": 0}}, "PBE0-D3(BJ) against ωB97M-V": {"on_each_member's_sign": {"agree": 2, "disagree": 0}, "on_each_pair's_order": {"agree": 1, "disagree": 0}, "mean_difference": -8.2, "mean_absolute_difference_as_percent_of_the_mean_size": 14.6, "mean_absolute_difference_in_changes_between_members_as_percent_of_their_mean_size": 34.8}, "r²SCAN-D4 against ωB97M-V": {"on_each_member's_sign": {"agree": 2, "disagree": 0}, "on_each_pair's_order": {"agree": 1, "disagree": 0}, "mean_difference": -13.7, "mean_absolute_difference_as_percent_of_the_mean_size": 24.4, "mean_absolute_difference_in_changes_between_members_as_percent_of_their_mean_size": 45.7}, "LC-ωPBE-D3(BJ) against ωB97M-V": {"on_each_member's_sign": {"agree": 2, "disagree": 0}, "on_each_pair's_order": {"agree": 1, "disagree": 0}, "mean_difference": -1.2, "mean_absolute_difference_as_percent_of_the_mean_size": 6.2, "mean_absolute_difference_in_changes_between_members_as_percent_of_their_mean_size": 21.3}, "ωB97M-V in C-PCM against ωB97M-V": {"on_each_member's_sign": {"agree": 2, "disagree": 0}, "on_each_pair's_order": {"agree": 1, "disagree": 0}, "mean_difference": -4.5, "mean_absolute_difference_as_percent_of_the_mean_size": 8.0, "mean_absolute_difference_in_changes_between_members_as_percent_of_their_mean_size": 4.3}}}]}